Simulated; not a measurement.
{"material": "R-3c Al₂O₃(0001) on C2/c Y₂SiO₅(11-1)", "family": "junctions of semiconductors and insulators", "design": {"substrate": "Y2SiO5", "film": "Al2O3", "fit": 1}, "method": "One abrupt interface between two stoichiometric slabs in vacuum, at 0 K, with the film strained to the substrate. Indices are on the axes of each space group's standard setting. Each crystal was relaxed beforehand in r²SCAN+rVV10 in VASP. The learned potential PET-MAD ranked its faces and endings, and with D3 chose the arrangement, and but for magnetic metals and some other magnets set the film's thinning and inner displacements and each slab's far face, which DFT holds as they are. r²SCAN+rVV10 in our DFT code (PAW, 480 eV, dipole correction) relaxed up to 6 Å on each side of the interface, and the same atoms of each slab alone, for up to three pairs of endings. The values are those of the pair with the highest work of separation less the cost of its two cuts, which is the potential's less what the bare slabs gain in DFT. Band edges are those of the unstrained bulk crystals in HSE06, plus any spin–orbit shift from r²SCAN in VASP, lined up by the atoms' potentials in each slab's middle, and followed to the interface along any field there.", "check_against_measurements": {"summary": "The valence offsets were compared with published measurements on 103 pairs, whatever face was measured, and the conduction offsets on 40, many of them derived from measured gaps. They were 0.91 and 0.93 eV off (root mean square). Half of the valence offsets were within 0.38 eV, but 19 missed by over 1 eV, and the worst by 3.9 eV. Sorted afterwards, those with a face that is said to be made neutral by a partly filled plane, or with a warning of a field, did no better than predicting no change, and those with a gap of over 6 eV were about 1.2 eV off. The work and the dipole are unchecked. About a fifth of the library was added after this comparison: most of its magnets, ordered alloys and semimetals, every crystal of over 24 atoms, and those with Pr, Nd or a noble gas.", "properties": {"valence offset": {"bar": "missed, with a mean error in a change of 0.92 eV, against a bar of 0.35 and 1.76 for predicting no change", "least_change_taken_as_resolved": "0.95 eV"}, "conduction offset": {"bar": "missed, with a mean error in a change of 0.70 eV, against a bar of 0.35 and 1.42 for predicting no change", "least_change_taken_as_resolved": "0.95 eV"}}}, "known_limit": "Our DFT code often warns that a k-mesh, which is shifted off Γ, lacks the crystal's symmetry. For 107 bulk crystals with that warning, the HSE06 gaps were within 0.1 eV of VASP's. Its effect on the slabs is untested.", "warnings": ["Only those faces of Y₂SiO₅ that have small cells were tried, so it may have one of lower energy.", "Nothing tests how far the two crystals would react in time, or whether this interface could be grown. Other faces, endings or oxygen contents can give very different values."], "caution": "Some of these results are doubtful; see the notes after them.", "substrate": {"formula": "Y2SiO5", "space_group": "C2/c", "lattice_lengths_A": [14.412, 6.704, 10.377], "face": "(11-1)", "cells_in_the_ending": 1, "outer_planes_before_relaxing": "YO₂, YSiO₃ at 0.9 Å, Y₂O at 1.6 Å, O₂ at 2.1 Å (the cut goes through a plane of YO₃, and leaves it partly filled, with YO₂)", "on_the_relaxed_bare_face": "each element's outermost atom lies at a depth of 0.0 Å for O, 0.3 Å for Y and 1.0 Å for Si", "hse06_gap_eV": 6.56, "r2scan_rvv10_gap_without_spin_orbit_coupling_eV": 5.42, "spin_orbit_coupling_included": true, "bare_ionisation_energy_eV": 6.91, "bare_electron_affinity_eV": 0.35}, "film": {"formula": "Al2O3", "space_group": "R-3c", "lattice_lengths_A": [4.749, 4.749, 12.952], "face": "(0001)", "cells_in_the_ending": 1, "outer_planes_before_relaxing": "Al, O₃ at 0.8 Å, Al at 1.7 Å, Al at 2.2 Å", "on_the_relaxed_bare_face": "each element's outermost atom lies at a depth of 0.0 Å for Al and 0.2 Å for O", "note": "The lattice lengths are the unstrained crystal's, and the bare levels the strained film's.", "hse06_gap_eV": 8.2, "r2scan_rvv10_gap_without_spin_orbit_coupling_eV": 7.18, "spin_orbit_coupling_included": false, "bare_ionisation_energy_eV": 7.26, "bare_electron_affinity_eV": -0.93}, "fit": "4 cells of Al₂O₃(0001) on 1 of Y₂SiO₅(11-1), with [10-10] along [1-10], in 75.9 Å² and 288 atoms; the film is strained by +0.6% and −3.5% in the plane and +0.8% along its normal", "values": {"valence_offset_eV": -0.08, "conduction_offset_eV": 1.56, "work_of_separation_J_per_m2": 2.0, "shortest_distance_across_A": 1.73, "interface_dipole_eV": 0.27, "alignment": "between types I and II, as the two valence edges are nearly level"}, "standard_errors": {}, "definitions": {"valence_offset_eV": "The film's valence edge less the substrate's.", "conduction_offset_eV": "The film's conduction edge less the substrate's.", "work_of_separation_J_per_m2": "The energy to part the interface into two relaxed slabs, with the film still strained.", "shortest_distance_across_A": "The shortest distance between an atom of the substrate and one of the film.", "interface_dipole_eV": "How far joining raises the film's levels against the substrate's, from where a common vacuum level puts them."}, "search": ["the learned potential PET-MAD, with D3's dispersion, relaxed 32 placings, and has a work of separation of 2.03 J/m² for this one", "Y₂SiO₅ ends, before relaxing and in one cell of its face, in YO₂, YSiO₃ at 0.9 Å, Y₂O at 1.6 Å, O₂ at 2.1 Å (the cut goes through a plane of YO₃, and leaves it partly filled, with YO₂)", "Al₂O₃ ends, before relaxing and in one cell of its face, in Al, O₃ at 0.8 Å, Al at 1.7 Å, Al at 2.2 Å"], "other_endings": [], "bonding": "shortest distance across 1.73 Å (Al–O, the film's atom first); contacts within 1.17 times their covalent radii and 0.7 Å of both atoms' shortest: Al–O 4.0 per nm² at 1.73–1.83 Å, O–Y 6.6 per nm² at 2.35–2.72 Å", "structure": {"cell_A": [[7.948, 0.0, 0.0], [-0.104, 9.545, 0.0], [0.0, 0.0, 53.76]], "symbols": "O O Y O O Y O Si O Y Y O O O Si O O Si O O O Y Y O Si O Y O O Y O O O O Y O O Y O Si O Y Y O O O Si O O Si O O O Y Y O Si O Y O O Y O O O O Y O O Y O Si O Y Y O O O Si O O Si O O O Y Y O Si O Y O O Y O O O O Y O O Y O Si O Y Y O O O Si O O Si O O O Y Y O Si O Y O O Y O O Al O O O Al Al O O O Al Al O O O Al Al O O O Al Al O O O Al Al O O O Al Al O O O Al Al O O O Al Al O O O Al Al O O O Al Al O O O Al Al O O O Al Al O O O Al Al O O O Al Al O O O Al Al O O O Al Al O O O Al Al O O O Al Al O O O Al Al O O O Al Al O O O Al Al O O O Al Al O O O Al Al O O O Al Al O O O Al Al O O O Al Al O O O Al Al O O O Al Al O O O Al Al O O O Al Al O O O Al Al O O O Al", "substrate_atoms": 128, "positions_from_the_learned_potential_A": [[3.55, 8.67, 7.33], [0.92, 3.66, 7.51], [4.08, 6.62, 7.65], [0.16, 1.09, 8.43], [2.62, 1.52, 8.11], [1.41, 8.83, 8.2], [5.45, 4.92, 8.13], [1.23, 2.33, 8.35], [2.19, 6.56, 8.54], [4.39, 0.55, 8.91], [0.46, 5.21, 8.97], [7.53, 7.51, 8.97], [4.87, 7.45, 9.48], [5.33, 2.5, 9.48], [5.3, 4.13, 9.53], [1.17, 2.96, 9.9], [2.55, 8.98, 10.03], [6.35, 7.93, 10.02], [6.09, 9.52, 10.24], [6.7, 4.43, 10.39], [4.0, 4.66, 10.37], [3.17, 6.75, 10.89], [7.22, 1.97, 10.79], [1.36, 5.56, 11.05], [2.29, 0.06, 11.52], [6.56, 7.28, 11.5], [2.39, 3.55, 11.63], [0.72, 0.31, 11.68], [3.17, 1.41, 11.68], [7.48, 5.4, 12.3], [2.82, 8.43, 12.44], [0.4, 3.33, 12.57], [6.28, 1.48, 12.8], [3.73, 5.92, 12.96], [7.01, 8.9, 13.04], [3.51, 3.38, 13.65], [5.94, 4.47, 13.65], [4.28, 1.24, 13.68], [0.18, 7.06, 13.76], [4.36, 4.74, 13.89], [5.17, 8.8, 14.26], [7.34, 2.8, 14.45], [3.34, 7.6, 14.5], [2.6, 0.2, 14.81], [7.85, 0.33, 14.97], [0.32, 4.82, 15.16], [0.21, 6.44, 15.27], [4.05, 5.29, 15.41], [5.45, 1.88, 15.53], [1.34, 0.72, 15.67], [1.23, 2.35, 15.77], [1.64, 6.84, 15.96], [6.89, 6.97, 16.12], [6.05, 9.11, 16.43], [2.15, 4.36, 16.49], [4.22, 7.9, 16.68], [5.13, 2.43, 17.04], [1.37, 0.11, 17.17], [5.22, 5.93, 17.26], [3.56, 2.69, 17.28], [5.99, 3.79, 17.29], [2.38, 7.8, 17.89], [5.77, 1.24, 17.97], [3.21, 5.69, 18.13], [1.16, 3.86, 18.39], [6.56, 8.31, 18.56], [2.0, 1.74, 18.64], [6.33, 5.76, 19.24], [0.82, 6.86, 19.24], [7.1, 3.62, 19.27], [3.01, 9.44, 19.35], [7.19, 7.12, 19.48], [0.16, 1.64, 19.85], [2.22, 5.19, 20.04], [6.28, 0.44, 20.09], [5.43, 2.58, 20.4], [2.73, 2.71, 20.56], [3.15, 7.2, 20.75], [3.04, 8.83, 20.86], [6.87, 7.67, 21.0], [0.33, 4.26, 21.12], [4.17, 3.11, 21.26], [4.06, 4.73, 21.37], [4.47, 9.22, 21.55], [1.77, 9.35, 21.72], [1.03, 1.95, 22.02], [4.98, 6.75, 22.08], [7.15, 0.74, 22.27], [0.01, 4.81, 22.63], [4.19, 2.49, 22.77], [0.1, 8.31, 22.85], [6.39, 5.07, 22.87], [0.87, 6.17, 22.88], [5.31, 0.65, 23.48], [0.65, 3.63, 23.56], [6.04, 8.07, 23.72], [3.96, 6.2, 23.97], [1.55, 1.13, 24.07], [4.82, 4.13, 24.23], [1.13, 8.25, 25.02], [3.65, 9.11, 24.71], [1.97, 6.01, 24.89], [5.6, 2.2, 25.08], [2.26, 0.02, 25.01], [3.01, 4.01, 25.56], [5.1, 7.47, 25.66], [1.19, 2.8, 25.7], [0.35, 4.91, 26.0], [5.58, 5.15, 26.1], [5.85, 9.51, 26.48], [5.86, 1.6, 26.56], [2.08, 0.75, 26.46], [3.21, 6.58, 26.64], [7.02, 5.42, 26.88], [7.06, 7.06, 26.91], [7.39, 1.99, 26.96], [4.77, 2.15, 27.65], [3.73, 4.29, 27.64], [0.09, 9.03, 27.19], [2.04, 2.98, 28.09], [2.92, 7.1, 28.17], [6.91, 4.67, 28.27], [2.99, 0.99, 28.6], [1.99, 8.38, 28.2], [4.44, 7.5, 28.63], [7.82, 2.86, 29.07], [2.22, 5.75, 28.79], [0.7, 0.76, 28.9], [1.04, 0.43, 46.43], [7.56, 1.28, 46.2], [2.43, 1.34, 46.21], [1.06, 3.53, 46.21], [7.63, 2.84, 45.3], [2.3, 7.61, 45.05], [6.41, 2.11, 44.04], [7.63, 4.33, 44.05], [0.95, 2.11, 44.02], [1.04, 0.47, 43.15], [7.66, 2.84, 42.71], [2.28, 1.19, 41.84], [0.97, 8.55, 41.84], [7.77, 1.19, 41.86], [2.34, 2.84, 40.99], [1.07, 0.46, 40.53], [1.13, 2.11, 39.68], [2.29, 9.08, 39.67], [7.54, 4.5, 39.66], [7.64, 2.85, 38.81], [6.37, 0.45, 38.35], [0.93, 3.58, 37.49], [7.67, 1.39, 37.49], [6.42, 3.58, 37.5], [1.04, 0.46, 36.64], [7.67, 2.85, 36.17], [7.68, 9.27, 35.32], [1.04, 1.92, 35.32], [2.19, 9.27, 35.31], [2.33, 2.84, 34.46], [1.08, 0.44, 33.99], [7.57, 1.2, 33.15], [2.39, 1.38, 33.13], [1.14, 3.57, 33.18], [7.72, 2.82, 32.2], [6.31, 0.43, 31.83], [6.47, 2.07, 30.92], [7.8, 4.39, 30.84], [0.99, 2.1, 31.02], [0.92, 0.39, 30.57], [0.99, 5.2, 46.43], [7.51, 6.05, 46.2], [2.38, 6.11, 46.21], [1.0, 8.3, 46.21], [7.58, 7.61, 45.3], [2.35, 2.84, 45.05], [6.36, 6.88, 44.04], [7.58, 9.1, 44.05], [0.9, 6.88, 44.02], [0.99, 5.24, 43.15], [7.61, 7.61, 42.71], [2.22, 5.96, 41.84], [1.02, 3.77, 41.84], [7.72, 5.96, 41.86], [2.29, 7.62, 40.99], [1.02, 5.23, 40.53], [1.08, 6.89, 39.68], [2.34, 4.3, 39.67], [7.48, 9.27, 39.66], [7.59, 7.63, 38.81], [6.31, 5.22, 38.35], [0.87, 8.35, 37.49], [7.62, 6.16, 37.49], [6.37, 8.35, 37.5], [0.99, 5.23, 36.64], [7.62, 7.62, 36.17], [7.73, 4.5, 35.32], [0.99, 6.69, 35.32], [2.24, 4.5, 35.31], [2.29, 7.62, 34.45], [1.04, 5.24, 33.98], [7.52, 5.93, 33.11], [2.35, 6.16, 33.17], [1.03, 8.35, 33.16], [7.56, 7.61, 32.12], [6.42, 5.26, 31.68], [6.33, 6.85, 30.96], [7.44, 9.06, 31.04], [0.93, 6.95, 31.02], [1.28, 5.43, 30.32], [4.99, 2.81, 46.43], [3.56, 3.66, 46.2], [6.38, 3.73, 46.21], [5.0, 5.92, 46.21], [3.63, 5.22, 45.3], [6.35, 0.45, 45.05], [2.41, 4.49, 44.04], [3.63, 6.72, 44.05], [4.9, 4.5, 44.02], [4.99, 2.86, 43.15], [3.66, 5.22, 42.71], [6.22, 3.58, 41.84], [5.02, 1.39, 41.84], [3.77, 3.58, 41.86], [6.29, 5.23, 40.99], [5.02, 2.85, 40.53], [5.08, 4.5, 39.68], [6.34, 1.92, 39.67], [3.54, 6.89, 39.66], [3.64, 5.24, 38.81], [2.37, 2.84, 38.35], [4.87, 5.96, 37.49], [3.67, 3.77, 37.49], [2.42, 5.96, 37.5], [4.99, 2.84, 36.64], [3.67, 5.23, 36.17], [3.78, 2.11, 35.32], [4.99, 4.3, 35.32], [6.24, 2.12, 35.31], [6.29, 5.29, 34.42], [5.03, 2.84, 34.09], [3.72, 3.53, 33.02], [6.29, 3.66, 32.99], [5.07, 5.94, 33.16], [3.7, 5.31, 32.09], [2.37, 2.86, 31.85], [2.46, 4.43, 31.06], [3.59, 6.79, 31.05], [5.0, 4.52, 30.9], [5.01, 2.89, 31.46], [4.93, 7.58, 46.43], [3.51, 8.43, 46.2], [6.32, 8.5, 46.21], [5.06, 1.15, 46.21], [3.69, 0.45, 45.3], [6.3, 5.22, 45.05], [2.36, 9.26, 44.04], [3.68, 1.95, 44.05], [4.85, 9.27, 44.02], [4.93, 7.63, 43.15], [3.71, 0.45, 42.71], [6.17, 8.35, 41.84], [4.97, 6.16, 41.84], [3.72, 8.35, 41.86], [6.34, 0.46, 40.99], [4.97, 7.62, 40.53], [5.03, 9.27, 39.68], [6.29, 6.69, 39.67], [3.59, 2.12, 39.66], [3.69, 0.47, 38.81], [2.31, 7.61, 38.35], [4.93, 1.19, 37.49], [3.62, 8.55, 37.49], [2.47, 1.19, 37.5], [4.94, 7.62, 36.64], [3.72, 0.46, 36.17], [3.73, 6.89, 35.32], [4.94, 9.08, 35.32], [6.19, 6.89, 35.31], [6.37, 0.43, 34.45], [4.94, 7.6, 33.97], [3.51, 8.41, 33.15], [6.23, 8.56, 33.16], [5.07, 1.3, 33.01], [3.66, 0.44, 32.08], [2.3, 7.65, 31.89], [2.34, 9.24, 30.94], [3.63, 1.98, 30.86], [4.85, 9.29, 30.91], [4.92, 7.63, 30.33]], "relaxed_positions_A": [[3.55, 8.67, 7.33], [0.92, 3.66, 7.51], [4.08, 6.62, 7.65], [0.16, 1.09, 8.43], [2.62, 1.52, 8.11], [1.41, 8.83, 8.2], [5.45, 4.92, 8.13], [1.23, 2.33, 8.35], [2.19, 6.56, 8.54], [4.39, 0.55, 8.91], [0.46, 5.21, 8.97], [7.53, 7.51, 8.97], [4.87, 7.45, 9.48], [5.33, 2.5, 9.48], [5.3, 4.13, 9.53], [1.17, 2.96, 9.9], [2.55, 8.98, 10.03], [6.35, 7.93, 10.02], [6.09, 9.52, 10.24], [6.7, 4.43, 10.39], [4.0, 4.66, 10.37], [3.17, 6.75, 10.89], [7.22, 1.97, 10.79], [1.36, 5.56, 11.05], [2.29, 0.06, 11.52], [6.56, 7.28, 11.5], [2.39, 3.55, 11.63], [0.72, 0.31, 11.68], [3.17, 1.41, 11.68], [7.48, 5.4, 12.3], [2.82, 8.43, 12.44], [0.4, 3.33, 12.57], [6.28, 1.48, 12.8], [3.73, 5.92, 12.96], [7.01, 8.9, 13.04], [3.51, 3.38, 13.65], [5.94, 4.47, 13.65], [4.28, 1.24, 13.68], [0.18, 7.06, 13.76], [4.36, 4.74, 13.89], [5.17, 8.8, 14.26], [7.34, 2.8, 14.45], [3.34, 7.6, 14.5], [2.6, 0.2, 14.81], [7.85, 0.33, 14.97], [0.32, 4.82, 15.16], [0.21, 6.44, 15.27], [4.05, 5.29, 15.41], [5.45, 1.88, 15.53], [1.34, 0.72, 15.67], [1.23, 2.35, 15.77], [1.64, 6.84, 15.96], [6.89, 6.97, 16.12], [6.05, 9.11, 16.43], [2.15, 4.36, 16.49], [4.22, 7.9, 16.68], [5.13, 2.43, 17.04], [1.37, 0.11, 17.17], [5.22, 5.93, 17.26], [3.56, 2.69, 17.28], [5.99, 3.79, 17.29], [2.38, 7.8, 17.89], [5.77, 1.24, 17.97], [3.21, 5.69, 18.13], [1.16, 3.86, 18.39], [6.56, 8.31, 18.56], [2.0, 1.74, 18.64], [6.33, 5.76, 19.24], [0.82, 6.86, 19.24], [7.1, 3.62, 19.27], [3.01, 9.44, 19.35], [7.19, 7.12, 19.48], [0.16, 1.64, 19.85], [2.22, 5.19, 20.04], [6.28, 0.44, 20.09], [5.43, 2.58, 20.4], [2.73, 2.71, 20.56], [3.15, 7.2, 20.75], [3.04, 8.83, 20.86], [6.87, 7.67, 21.0], [0.33, 4.26, 21.12], [4.17, 3.11, 21.26], [4.06, 4.73, 21.37], [4.47, 9.22, 21.55], [1.77, 9.35, 21.72], [1.03, 1.95, 22.02], [4.98, 6.75, 22.08], [7.15, 0.74, 22.27], [0.01, 4.81, 22.63], [4.19, 2.49, 22.77], [0.1, 8.31, 22.85], [6.39, 5.07, 22.87], [0.87, 6.17, 22.88], [5.31, 0.65, 23.48], [0.65, 3.63, 23.56], [6.04, 8.07, 23.72], [3.96, 6.2, 23.96], [1.54, 1.14, 24.07], [4.82, 4.14, 24.25], [1.14, 8.25, 25.0], [3.64, 9.11, 24.69], [1.97, 6.02, 24.89], [5.6, 2.2, 25.08], [2.25, 0.02, 25.01], [3.0, 4.02, 25.55], [5.1, 7.48, 25.67], [1.18, 2.81, 25.71], [0.34, 4.91, 25.97], [5.58, 5.14, 26.13], [5.83, 9.51, 26.49], [5.86, 1.6, 26.56], [2.09, 0.76, 26.45], [3.21, 6.58, 26.64], [7.04, 5.43, 26.87], [7.08, 7.07, 26.87], [7.4, 1.99, 26.95], [4.78, 2.16, 27.66], [3.71, 4.29, 27.63], [0.1, 9.03, 27.2], [2.03, 2.98, 28.06], [2.92, 7.1, 28.18], [6.99, 4.7, 28.28], [3.0, 1.0, 28.61], [2.0, 8.39, 28.19], [4.45, 7.48, 28.63], [7.82, 2.86, 29.07], [2.21, 5.75, 28.78], [0.71, 0.76, 28.89], [1.03, 0.42, 46.43], [7.55, 1.27, 46.19], [2.42, 1.34, 46.21], [1.05, 3.53, 46.21], [7.63, 2.84, 45.3], [2.3, 7.61, 45.04], [6.4, 2.1, 44.04], [7.62, 4.33, 44.05], [0.95, 2.11, 44.02], [1.03, 0.47, 43.15], [7.66, 2.83, 42.71], [2.27, 1.19, 41.84], [0.96, 8.54, 41.84], [7.76, 1.19, 41.85], [2.34, 2.84, 40.99], [1.07, 0.46, 40.53], [1.13, 2.11, 39.68], [2.28, 9.08, 39.67], [7.53, 4.5, 39.66], [7.64, 2.85, 38.81], [6.36, 0.45, 38.35], [0.92, 3.58, 37.49], [7.66, 1.39, 37.49], [6.41, 3.57, 37.5], [1.04, 0.46, 36.64], [7.66, 2.85, 36.17], [7.67, 9.27, 35.32], [1.04, 1.92, 35.32], [2.18, 9.27, 35.31], [2.32, 2.84, 34.46], [1.07, 0.44, 33.99], [7.56, 1.2, 33.15], [2.38, 1.38, 33.12], [1.14, 3.56, 33.18], [7.72, 2.82, 32.2], [6.31, 0.43, 31.83], [6.46, 2.06, 30.91], [7.79, 4.39, 30.86], [0.99, 2.1, 31.02], [0.93, 0.39, 30.56], [0.98, 5.2, 46.43], [7.5, 6.05, 46.19], [2.37, 6.11, 46.21], [1.0, 8.3, 46.21], [7.58, 7.61, 45.3], [2.35, 2.83, 45.04], [6.35, 6.88, 44.04], [7.57, 9.1, 44.05], [0.9, 6.88, 44.02], [0.98, 5.24, 43.15], [7.61, 7.61, 42.71], [2.22, 5.96, 41.84], [1.02, 3.77, 41.84], [7.71, 5.96, 41.85], [2.28, 7.61, 40.99], [1.01, 5.23, 40.53], [1.08, 6.89, 39.68], [2.33, 4.3, 39.67], [7.48, 9.27, 39.66], [7.58, 7.63, 38.81], [6.31, 5.22, 38.35], [0.87, 8.35, 37.49], [7.61, 6.16, 37.49], [6.36, 8.35, 37.5], [0.98, 5.23, 36.64], [7.61, 7.62, 36.17], [7.73, 4.5, 35.32], [0.98, 6.69, 35.32], [2.23, 4.5, 35.31], [2.28, 7.62, 34.46], [1.03, 5.24, 33.98], [7.52, 5.93, 33.11], [2.35, 6.15, 33.16], [1.03, 8.35, 33.15], [7.55, 7.61, 32.12], [6.41, 5.26, 31.69], [6.33, 6.85, 30.95], [7.44, 9.06, 31.04], [0.93, 6.95, 31.01], [1.27, 5.43, 30.32], [4.98, 2.81, 46.43], [3.55, 3.66, 46.19], [6.37, 3.73, 46.21], [5.0, 5.92, 46.21], [3.63, 5.22, 45.3], [6.35, 0.45, 45.04], [2.4, 4.49, 44.04], [3.62, 6.72, 44.05], [4.9, 4.5, 44.02], [4.98, 2.85, 43.15], [3.66, 5.22, 42.71], [6.22, 3.58, 41.84], [5.02, 1.39, 41.84], [3.76, 3.57, 41.85], [6.28, 5.23, 40.99], [5.01, 2.85, 40.53], [5.08, 4.5, 39.68], [6.33, 1.92, 39.67], [3.53, 6.89, 39.66], [3.64, 5.24, 38.81], [2.36, 2.83, 38.35], [4.87, 5.96, 37.49], [3.66, 3.77, 37.49], [2.41, 5.96, 37.5], [4.98, 2.84, 36.64], [3.66, 5.23, 36.17], [3.78, 2.11, 35.32], [4.98, 4.3, 35.32], [6.23, 2.11, 35.31], [6.29, 5.29, 34.43], [5.03, 2.84, 34.1], [3.71, 3.53, 33.02], [6.29, 3.66, 32.99], [5.07, 5.94, 33.16], [3.69, 5.31, 32.08], [2.36, 2.86, 31.85], [2.45, 4.42, 31.05], [3.58, 6.79, 31.04], [4.99, 4.52, 30.91], [5.01, 2.88, 31.48], [4.93, 7.58, 46.43], [3.5, 8.43, 46.19], [6.32, 8.5, 46.21], [5.05, 1.14, 46.21], [3.68, 0.45, 45.3], [6.3, 5.22, 45.04], [2.35, 9.26, 44.04], [3.68, 1.94, 44.05], [4.84, 9.27, 44.02], [4.93, 7.63, 43.15], [3.71, 0.45, 42.71], [6.17, 8.35, 41.84], [4.96, 6.16, 41.84], [3.71, 8.35, 41.85], [6.33, 0.46, 40.99], [4.96, 7.62, 40.53], [5.02, 9.27, 39.68], [6.28, 6.69, 39.67], [3.58, 2.11, 39.66], [3.69, 0.47, 38.81], [2.31, 7.61, 38.35], [4.92, 1.19, 37.49], [3.61, 8.54, 37.49], [2.47, 1.19, 37.5], [4.93, 7.61, 36.64], [3.72, 0.46, 36.17], [3.73, 6.89, 35.32], [4.93, 9.08, 35.32], [6.18, 6.89, 35.31], [6.36, 0.43, 34.45], [4.93, 7.6, 33.97], [3.51, 8.41, 33.14], [6.23, 8.56, 33.16], [5.07, 1.3, 33.0], [3.65, 0.43, 32.08], [2.29, 7.64, 31.88], [2.34, 9.24, 30.93], [3.63, 1.98, 30.86], [4.84, 9.29, 30.9], [4.92, 7.63, 30.33]], "largest_force_eV_per_A": 0.05}, "notes_on_the_results": {"warnings": ["Y₂SiO₅'s bare levels, and so the dipole, are those of its partly filled plane, and may be far from a real surface's. So may the line-up, where the crystals hardly bond.", "The joined cell has rearranged, moving an atom of O in Y₂SiO₅ by 1.3 Å and an atom of Al in Al₂O₃ by 1.4 Å, and another search could end elsewhere."]}, "run_times": ["structure search with the learned potential PET-MAD and D3 (288 atoms): 1,211 s on 16 vCPUs (AMD EPYC).", "r²SCAN+rVV10 potentials and edges of a bulk crystal in our DFT code, 2 runs (10 to 32 atoms): 8 to 22 s each on 16 vCPUs (AMD EPYC, Intel Xeon).", "HSE06 band edges of a bulk crystal in our DFT code (32 atoms): 7 s on 60 vCPUs (AMD EPYC).", "HSE06 band edges of a bulk crystal in our DFT code (10 atoms): 20 s on 16 vCPUs (Intel Xeon).", "r²SCAN+rVV10 relaxation of a slab in our DFT code, 3 runs (128 to 288 atoms): 67 to 523 s each on 16 vCPUs (AMD EPYC, Intel Xeon).", "r²SCAN+rVV10 single point of a slab in our DFT code, 3 runs (128 to 288 atoms): 40 to 251 s each on 16 vCPUs (AMD EPYC, Intel Xeon)."]}